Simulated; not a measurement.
{"formula": "FeTi6S12", "space_group": "C2/m", "property": "orbital make-up of the electronic states", "method": {"name": "r²SCAN, with Löwdin's projections of the states", "program": "our DFT code", "known_error": "In our tests on 61 crystals, our DFT code and VASP agreed within 0.05 eV on a centre and 1 point on a share nine times in ten, but another choice of orbitals often changes a share by 10 to 60% of itself, and typically moves a centre by 0.1 eV, or by 0.3 for an early metal's d and 0.7 for a metal's p."}, "notes": ["Our DFT code projects the states on free atoms' orbitals, made orthogonal by Löwdin's method, and our own script averages over energy, so counts and shares are approximate.", "A shell's centre is the mean energy of the middle 80% of its filled states, over all its element's atoms, and its marks are the means around their 10% and 90% points. Its count includes its share of the bonds, so a formally empty shell has one too.", "Energies are from the Fermi level, and states are counted down to −12 eV, or −17 for Ti 3d and S 3p. A shell may have gaps between its marks, so its centre is a mean and needn't be a level. Weight in a distant band can pull a mark far out, and the centre too.", "Densities of states are of both spins, and are converged to about 5%, except beside narrow peaks and in dips. Those at the Fermi level are averaged over about 0.1 eV, so beside a steep edge they take in its tail.", "The rest of the states lies in shells that aren't named, such as most elements' outer s, or in no orbital, as between the atoms. Most metals' empty p shells aren't projected on, so their neighbours' counts and shares take in part of that weight.", "The remaining notes are on the crystal's structure and ground state.", "Without a U, r²SCAN can turn an insulating sulfide or selenide with moments into a metal, as r²SCAN did GaV₄S₈ in our tests, though most such metals had no gap in HSE06 either.", "r²SCAN can give a metal moments that are too large, or that the real one lacks, and can choose the wrong order."], "values": {"filled_shells": {"Fe 3d": {"electrons_per_atom": 6.4, "centre_eV": -3.7, "lower_mark_eV": -5.6, "upper_mark_eV": -0.8}, "Ti 3d": {"electrons_per_atom": 2.7, "centre_eV": -3.57, "lower_mark_eV": null, "upper_mark_eV": -1.0}, "S 3p": {"electrons_per_atom": 4.6, "centre_eV": -3.66, "lower_mark_eV": -5.6, "upper_mark_eV": -1.8}}, "states_at_the_fermi_level_per_eV_per_atom": 0.27, "mean_states_per_eV_per_atom_in_ranges_from_the_fermi_level": {"−1.5 to 0 eV": 0.22, "−0.3 to 0 eV": 0.28, "0 to 0.3 eV": 0.54, "0 to 1.5 eV": 0.96}, "shares_at_the_fermi_level_percent": {"Ti 3d": 72, "S 3p": 14, "Fe 3d": 9, "the rest": 5}, "states_at_the_fermi_level_per_eV_per_atom_of_its_element": {"Fe 3d": 0.47, "Ti 3d": 0.61, "S 3p": 0.058}}, "structure": {"cell": {"a": 12.972, "b": 10.263, "c": 5.939, "beta": 116.95}, "sites": [["Fe", "2a", 0, 0, 0], ["Ti", "4i", 0.2515, 0, 0.252], ["Ti", "8j", 0.2495, 0.3329, 0.2561], ["S", "4i", 0.1243, 0, 0.4584], ["S", "4i", 0.369, 0, 0.0323], ["S", "8j", 0.1259, 0.1684, 0.9607], ["S", "8j", 0.1279, 0.3336, 0.4621]], "relaxed_in": "r²SCAN", "starting_structure": "a guess, made by putting other elements into another crystal's structure, and relaxing or resizing it with learned potentials"}, "ground_state": {"method": "r²SCAN", "program": "our DFT code", "energy_above_hull_meV_per_atom": 0, "magnetic_order": "ferromagnetic"}, "notes_on_the_results": {"notes": ["Part of Ti 3d lies far down, among the s bands, which pull its lower mark down to −8.4 eV, so that isn't given as a value.", "Within 1.5 eV of the Fermi level the density of states, per eV and atom and averaged over about 0.1 eV, is highest (1.73) at +1.45 eV. Within 1.5 eV of the Fermi level it is lowest (0.083) at −0.45 eV."]}, "run_times": {"this_property": ["Our DFT code, r²SCAN single point with density of states (19 atoms, 175 k-points, 1,053-point k-mesh for the density of states, spin-polarised): 3.0 min on 16 vCPUs (AMD EPYC)."]}}